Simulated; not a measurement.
{"series": "Ordered monolayers: R = 1H,1H,2H,2H-perfluorodecyl; bare Mo(110); 2.38 molecules per nm²", "what_changes": "the head", "about": "These values are gathered from the members' own records, and the series may have further members that aren't given here. A pair of members is compared in the methods that have both. The methods disagree on it if two put it in opposite orders, each by more than any stated margin, and it's otherwise too close to tell if one is within that margin. Signs are counted likewise. A percentage is null where the mean size is within the margin. Agreement between methods doesn't show that they're right.", "quantities": [{"quantity": "the energy of the equation, per molecule, in eV", "methods_and_checks": ["Plane-wave PAW DFT in VASP 6.6.1, at 0 K with no vibrations. rev-vdW-DF2 relaxed the structures, and r²SCAN+rVV10, optB88-vdW and BEEF-vdW are single points on those. These calculations missed our marks against measured monolayers, as their changes of work function are off by 69 to 87%, mostly too negative, and their energies are unchecked. A second, harder search of 55 random layers found a packing over 0.1 eV lower for 3 of them, by up to 0.3 eV (16%). It moved their changes of work function, which depend strongly on the packing, by about 0.14 eV (12%) on average, and by up to 1.6 eV."], "members": [{"member": "R–COOH → RCOO* + ½ H₂", "note": "A carboxylate has bent over, and binds through its carbon too, with two single C–O bonds. Its dipole is unlike the upright form's.", "rev-vdW-DF2": -3.01, "r²SCAN+rVV10": -3.25, "optB88-vdW": -3.47, "BEEF-vdW": -2.67}, {"member": "R–C≡CH → RCC* + ½ H₂", "rev-vdW-DF2": -4.11, "r²SCAN+rVV10": -4.55, "optB88-vdW": -4.35, "BEEF-vdW": -3.77}, {"member": "R–NH₂ → RNH₂*", "rev-vdW-DF2": -1.89, "r²SCAN+rVV10": -2.15, "optB88-vdW": -2.34, "BEEF-vdW": -1.75}, {"member": "R–OH → RO* + ½ H₂", "rev-vdW-DF2": -2.35, "r²SCAN+rVV10": -2.61, "optB88-vdW": -2.85, "BEEF-vdW": -2.22}, {"member": "R–PO(OH)₂ → RPO₃* + H₂", "rev-vdW-DF2": -3.85, "r²SCAN+rVV10": -4.2, "optB88-vdW": -4.37, "BEEF-vdW": -3.66}, {"member": "R–PO(OH)₂ → RPO₃H* + ½ H₂", "rev-vdW-DF2": -3.27, "r²SCAN+rVV10": -3.61, "optB88-vdW": -3.81, "BEEF-vdW": -3.08}, {"member": "R–SH → RS* + ½ H₂", "rev-vdW-DF2": -3.18, "r²SCAN+rVV10": -3.48, "optB88-vdW": -3.55, "BEEF-vdW": -3.06}, {"member": "R–SO₃H → RSO₃* + ½ H₂", "rev-vdW-DF2": -3.06, "r²SCAN+rVV10": -3.44, "optB88-vdW": -3.6, "BEEF-vdW": -2.91}], "agreement": {"margin": 0.1, "all methods": {"on_each_member's_sign": {"agree": 8, "disagree": 0}, "on_each_pair's_order": {"agree": 23, "disagree": 0, "too_close_to_tell": 5}}, "r²SCAN+rVV10 against rev-vdW-DF2": {"on_each_member's_sign": {"agree": 8, "disagree": 0}, "on_each_pair's_order": {"agree": 25, "disagree": 0, "too_close_to_tell": 3}, "mean_difference": -0.321, "mean_absolute_difference_as_percent_of_the_mean_size": 10.4, "mean_absolute_difference_in_changes_between_members_as_percent_of_their_mean_size": 9.6}, "optB88-vdW against rev-vdW-DF2": {"on_each_member's_sign": {"agree": 8, "disagree": 0}, "on_each_pair's_order": {"agree": 23, "disagree": 0, "too_close_to_tell": 5}, "mean_difference": -0.452, "mean_absolute_difference_as_percent_of_the_mean_size": 14.6, "mean_absolute_difference_in_changes_between_members_as_percent_of_their_mean_size": 13.4}, "BEEF-vdW against rev-vdW-DF2": {"on_each_member's_sign": {"agree": 8, "disagree": 0}, "on_each_pair's_order": {"agree": 26, "disagree": 0, "too_close_to_tell": 2}, "mean_difference": 0.2, "mean_absolute_difference_as_percent_of_the_mean_size": 6.5, "mean_absolute_difference_in_changes_between_members_as_percent_of_their_mean_size": 11.6}}}, {"quantity": "the change of work function, in eV", "methods_and_checks": ["Plane-wave PAW DFT in VASP 6.6.1, at 0 K with no vibrations. rev-vdW-DF2 relaxed the structures, and r²SCAN+rVV10, optB88-vdW and BEEF-vdW are single points on those. These calculations missed our marks against measured monolayers, as their changes of work function are off by 69 to 87%, mostly too negative, and their energies are unchecked. A second, harder search of 55 random layers found a packing over 0.1 eV lower for 3 of them, by up to 0.3 eV (16%). It moved their changes of work function, which depend strongly on the packing, by about 0.14 eV (12%) on average, and by up to 1.6 eV."], "members": [{"member": "R–COOH → RCOO* + ½ H₂", "note": "A carboxylate has bent over, and binds through its carbon too, with two single C–O bonds. Its dipole is unlike the upright form's.", "rev-vdW-DF2": 0.53, "r²SCAN+rVV10": 0.48, "optB88-vdW": 0.57, "BEEF-vdW": 0.67}, {"member": "R–C≡CH → RCC* + ½ H₂", "rev-vdW-DF2": 0.02, "r²SCAN+rVV10": -0.05, "optB88-vdW": 0.04, "BEEF-vdW": 0.13}, {"member": "R–NH₂ → RNH₂*", "rev-vdW-DF2": -1.08, "r²SCAN+rVV10": -1.16, "optB88-vdW": -1.08, "BEEF-vdW": -1.0}, {"member": "R–OH → RO* + ½ H₂", "rev-vdW-DF2": -0.67, "r²SCAN+rVV10": -0.73, "optB88-vdW": -0.65, "BEEF-vdW": -0.57}, {"member": "R–PO(OH)₂ → RPO₃* + H₂", "rev-vdW-DF2": -0.5, "r²SCAN+rVV10": -0.55, "optB88-vdW": -0.45, "BEEF-vdW": -0.34}, {"member": "R–PO(OH)₂ → RPO₃H* + ½ H₂", "rev-vdW-DF2": -0.78, "r²SCAN+rVV10": -0.84, "optB88-vdW": -0.76, "BEEF-vdW": -0.66}, {"member": "R–SH → RS* + ½ H₂", "rev-vdW-DF2": -0.01, "r²SCAN+rVV10": -0.08, "optB88-vdW": 0.01, "BEEF-vdW": 0.11}, {"member": "R–SO₃H → RSO₃* + ½ H₂", "rev-vdW-DF2": -1.37, "r²SCAN+rVV10": -1.46, "optB88-vdW": -1.36, "BEEF-vdW": -1.23}], "agreement": {"margin": 0.3, "all methods": {"on_each_member's_sign": {"agree": 6, "disagree": 0, "too_close_to_tell": 2}, "on_each_pair's_order": {"agree": 22, "disagree": 0, "too_close_to_tell": 6}}, "r²SCAN+rVV10 against rev-vdW-DF2": {"on_each_member's_sign": {"agree": 6, "disagree": 0, "too_close_to_tell": 2}, "on_each_pair's_order": {"agree": 22, "disagree": 0, "too_close_to_tell": 6}, "mean_difference": -0.0662, "mean_absolute_difference_as_percent_of_the_mean_size": 10.7, "mean_absolute_difference_in_changes_between_members_as_percent_of_their_mean_size": 2.2}, "optB88-vdW against rev-vdW-DF2": {"on_each_member's_sign": {"agree": 6, "disagree": 0, "too_close_to_tell": 2}, "on_each_pair's_order": {"agree": 22, "disagree": 0, "too_close_to_tell": 6}, "mean_difference": 0.0225, "mean_absolute_difference_as_percent_of_the_mean_size": 3.6, "mean_absolute_difference_in_changes_between_members_as_percent_of_their_mean_size": 2.3}, "BEEF-vdW against rev-vdW-DF2": {"on_each_member's_sign": {"agree": 6, "disagree": 0, "too_close_to_tell": 2}, "on_each_pair's_order": {"agree": 22, "disagree": 0, "too_close_to_tell": 6}, "mean_difference": 0.121, "mean_absolute_difference_as_percent_of_the_mean_size": 19.6, "mean_absolute_difference_in_changes_between_members_as_percent_of_their_mean_size": 4.0}}}]}